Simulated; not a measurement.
{"formula": "TaNb6Ni6", "space_group": "R-3m", "property": "magnetic ground state among collinear orders", "method": {"name": "r²SCAN", "program": "dft", "known_error": "On metals of V to Ni other than oxides and halides in our tests, it told rightly whether a magnet has a net moment or is an antiferromagnet in 82 of 96, made strong magnets' net moments 14% too large on average, and gave moments to 13 of 22 that have no magnetic order. Its competing phases and elements may have used any of our builds. Put on one zero, their energies agreed within 0.13 meV per atom in nine of ten, but about one magnetic run in fifty ended in another state."}, "notes": ["The moments are spins alone, and a site's is that within a sphere whose radius is about 0.4 of its atom's shortest bond.", "A label such as Nb2 counts that element's sites, in the structure's order.", "The values with spin–orbit coupling rest on a further run, with no atom moved and the spins started along c. All the others leave it out.", "Moments that are too large can reverse the polarisation's sign, as they do in iron.", "In our tests r²SCAN made most magnetic metals' net moments too large, a few by over half. A weak moment can be several times too large, and even a large one may not be real."], "caution": "Some of these results are doubtful; see the notes after them.", "structure": {"cell": {"a": 4.907, "c": 26.784}, "sites": [["Ta", "3a", 0, 0, 0], ["Nb", "6c", 0, 0, 0.1642], ["Nb", "6c", 0, 0, 0.3472], ["Nb", "6c", 0, 0, 0.4514], ["Ni", "18h", 0.1634, 0.8366, 0.7445]], "relaxed_in": "r²SCAN", "starting_structure": "a guess, made by putting other elements into another crystal's structure, and relaxing or resizing it with learned potentials"}, "values": {"magnetic_order": "ferromagnetic", "kind_of_order_is_decided_in_this_method": false, "net_moment_μB_per_formula_unit": 1.42, "magnetisation_T": 0.089, "site_moments_μB": {"Nb2": 0.1, "Ni": 0.21}, "spin_polarisation_at_fermi_level_percent": -12, "with_spin_orbit": {"sizes_of_spin_moments_μB": {"Ni": 0.23}, "net_spin_moment_μB_per_formula_unit": 1.6}, "without_it_on_the_same_k_points": {"sizes_of_spin_moments_μB": {"Ni": 0.23}, "net_spin_moment_μB_per_formula_unit": 1.64}, "list_of_orders": [{"order": "spins opposed in all of the Ni–Ni pairs at 4.76 Å", "energy_meV_per_magnetic_atom": -0.6}, {"order": "parallel spins", "energy_meV_per_magnetic_atom": 0}, {"order": "no moments", "energy_meV_per_magnetic_atom": 1.4}]}, "ground_state": {"method": "r²SCAN", "program": "dft", "energy_above_hull_meV_per_atom": 0}, "notes_on_the_results": {"notes": ["By their coarse meshes of k-points, the list's energies can be several meV off.", "The polarisation is averaged over about 0.1 eV, and is negative since it favours the minority spin.", "The magnetic order is undecided, since the lowest states are too close to rank with confidence. One of them has opposed spins and no net moment, and the values are for another. DFT often gives a metal weak moments that the real one lacks, so this one's may not be real.", "No state is clearly lower than this one, of those found from 13 collinear starts. The list's distances and energies, per Ni, are from rougher runs with fewer k-points, on the structure relaxed from parallel spins. With the full k-points, and relaxed only where that promised a gain, the best other state lies 0.1 meV per Ni lower. That is so slight that parallel spins are shown by convention."]}}